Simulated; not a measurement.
{"material": "P6₃/mmc Hf₂S(0001) on I-42m Cu₂CdGeSe₄(001)", "family": "metals on semiconductors and insulators", "design": {"substrate": "Cu2CdGeSe4", "film": "Hf2S", "fit": 1}, "method": "One abrupt interface between two stoichiometric slabs in vacuum, at 0 K, with the film strained to the substrate. Each crystal was relaxed beforehand in r²SCAN+rVV10 in VASP. The learned potential PET-MAD ranked its faces and endings, and with D3 chose the arrangement, and but for a ferromagnet set the film's thinning and inner displacements and each slab's far face, which DFT holds as they are. r²SCAN+rVV10 in our DFT code (PAW, 480 eV, dipole correction) relaxed up to 6 Å on each side of the interface, and the same atoms of each slab alone, for up to three pairs of endings. The values are those of the pair with the highest work of separation less what its two cuts cost in the potential. Band edges are those of the unstrained bulk crystals in HSE06, plus any spin–orbit shift from r²SCAN in VASP, lined up by the atoms' potentials in each slab's middle, and followed to the interface along any field there.", "check_against_measurements": {"summary": "The barriers were compared with published measurements on 249 pairs, whatever face was measured and with a pair's two barriers related by its measured gap, and were 0.45 eV off for electrons and 0.53 for holes (root mean square), with the largest misses on wide gaps. Their differences between two substrates under one metal beat predicting none, though for electrons only narrowly without the gaps of over 5 eV, but those between two metals on one substrate didn't: they were 0.44 eV off against 0.38, though 70% of those measured at 0.2 eV or more had the right sign. The works were compared with those of 62 pairs, mostly from liquid drops on ceramics or glass and then raised by 28% (the median by which the solid metals' calculated surface energies exceed their liquids' measured surface tensions), and were 0.76 J/m² too high on average, most of all on nitrides, SiC and diamond, and their differences were worse than predicting none (1.04 against 0.54 J/m²). The dipole is unchecked. Where two metals' barriers were calculated to differ by 0.65 eV or more, the measured difference was typically a third of that, so a ranking of metals is the calculation's, and may not hold in real contacts. The 25 electron barriers that were calculated at 0.6 eV or less, with 1.5 eV or more for holes, were 0.5 eV too low on average. About a fifth of the library was added after this comparison: most of its magnets, ordered alloys and semimetals, every crystal of over 24 atoms, and those with Pr, Nd or a noble gas. Eleven electron barriers with those metals, seven of them Cr's, were then 0.77 eV off, or 0.43 without Cr on BN, which was 2.2 eV too low. Three more were stopped unfinished.", "properties": {"electron barrier": {"bar": "missed, with an error in a change of substrate of 0.63 eV, against a bar of 0.40 and 1.31 for predicting no change", "least_change_taken_as_resolved": "0.65 eV"}, "hole barrier": {"bar": "missed, with an error in a change of substrate of 0.80 eV, against a bar of 0.40 and 1.71 for predicting no change", "least_change_taken_as_resolved": "0.8 eV"}}, "failed": {"a barrier's change between two metals on one substrate": "an error of 0.44 eV, against a bar of 0.40 and 0.38 for predicting no change", "work of separation": "an error in a change of 1.04 J/m², against a bar of 0.45 and 0.54 for predicting no change"}}, "warnings": ["Nothing tests whether the two crystals would react, or whether this interface could be grown. Other faces, endings or oxygen contents can give very different values."], "caution": "Some of these results are doubtful; see the notes after them.", "substrate": {"formula": "Cu2CdGeSe4", "space_group": "I-42m", "lattice_lengths_A": [5.754, 5.754, 11.037], "face": "(001)", "cells_in_the_ending": 1, "outer_planes_before_relaxing": "Cu, Se₂ at 1.3 Å, CdGe at 2.8 Å", "hse06_gap_eV": 0.83, "spin_orbit_coupling_included": true, "bare_ionisation_energy_eV": 5.3, "bare_electron_affinity_eV": 4.47}, "film": {"formula": "Hf2S", "space_group": "P6_3/mmc", "lattice_lengths_A": [3.366, 3.366, 11.71], "face": "(0001)", "cells_in_the_ending": 1, "outer_planes_before_relaxing": "Hf, Hf at 2.3 Å", "bare_work_function_eV": 4.46}, "fit": "10 cells of Hf₂S(0001) on 3 of Cu₂CdGeSe₄(001), with [1-100] along [100], in 99.3 Å² and 156 atoms; the film is strained by +2.6% and −1.3% in the plane and −0.5% along its normal", "values": {"electron_barrier_eV": -0.03, "hole_barrier_eV": 0.86, "work_of_separation_J_per_m2": 3.2, "shortest_distance_across_A": 2.6, "interface_dipole_eV": 0.02}, "standard_errors": {"electron_barrier_eV": 0.2, "hole_barrier_eV": 0.2}, "definitions": {"electron_barrier_eV": "The substrate's conduction edge less the Fermi level.", "hole_barrier_eV": "The Fermi level less the substrate's valence edge.", "work_of_separation_J_per_m2": "The energy to part the interface into two relaxed slabs, with the film still strained.", "shortest_distance_across_A": "The shortest distance between an atom of the substrate and one of the film.", "interface_dipole_eV": "How far joining raises the film's levels against the substrate's, from where a common vacuum level puts them.", "standard_errors": "Rough allowances for tied endings, a field in a slab or charge in r²SCAN's bands. They aren't statistical, and leave out the method's own error."}, "search": ["the learned potential PET-MAD, with D3's dispersion, relaxed 32 placings of 2 pairs of endings, and has a work of separation of 3.23 J/m² for this one", "Cu₂CdGeSe₄ ends, before relaxing and in one cell of its face, in Cu, Se₂ at 1.3 Å, CdGe at 2.8 Å", "Hf₂S ends, before relaxing and in one cell of its face, in Hf, Hf at 2.3 Å"], "other_endings": [], "bonding": "shortest distance across 2.60 Å (Hf–Se, the film's atom first); contacts within 1.17 times their covalent radii and 0.7 Å of both atoms' shortest: Hf–Se 18.1 per nm² at 2.60–3.02 Å, Hf–Cu 7.0 per nm² at 2.70–3.06 Å, Hf–Ge 5.0 per nm² at 2.76–3.22 Å", "structure": {"cell_A": [[5.754, 0.0, 0.0], [0.0, 17.262, 0.0], [0.0, 0.0, 44.8]], "symbols": "Cu Se Se Cd Ge Se Se Cu Cu Se Se Cd Ge Se Se Cu Cu Se Se Cd Ge Se Se Cu Cu Se Se Cd Ge Se Se Cu Cu Se Se Cd Ge Se Se Cu Cu Se Se Cd Ge Se Se Cu Cu Se Se Cd Ge Se Se Cu Cu Se Se Cd Ge Se Se Cu Cu Se Se Cd Ge Se Se Cu Cu Se Se Cd Ge Se Se Cu Cu Se Se Cd Ge Se Se Cu Cu Se Se Cd Ge Se Se Cu S Hf Hf S Hf Hf S Hf Hf S Hf Hf S Hf Hf S Hf Hf S Hf Hf S Hf Hf S Hf Hf S Hf Hf S Hf Hf S Hf Hf S Hf Hf S Hf Hf S Hf Hf S Hf Hf S Hf Hf S Hf Hf S Hf Hf S Hf Hf", "substrate_atoms": 96, "positions_from_the_learned_potential_A": [[2.88, 0.01, 6.81], [1.17, 4.33, 6.87], [4.6, 1.44, 6.87], [2.87, 2.88, 8.32], [5.75, 17.26, 8.39], [4.41, 4.42, 9.88], [1.34, 1.33, 9.88], [5.75, 2.88, 11.13], [2.88, 5.75, 11.13], [4.2, 1.55, 12.39], [1.55, 4.2, 12.39], [0.0, 0.0, 13.89], [2.88, 2.88, 13.89], [1.55, 1.55, 15.39], [4.2, 4.2, 15.39], [2.88, 0.0, 16.65], [0.0, 2.88, 16.65], [1.33, 4.43, 17.91], [4.43, 1.33, 17.91], [2.88, 2.88, 19.41], [0.0, 0.0, 19.41], [4.43, 4.43, 20.91], [1.33, 1.33, 20.91], [5.74, 2.95, 22.3], [2.8, 5.68, 22.32], [4.36, 1.43, 23.71], [1.79, 3.75, 23.72], [1.21, 0.85, 23.98], [4.64, 2.07, 26.11], [1.32, 17.0, 26.48], [4.1, 4.59, 26.31], [1.27, 3.0, 26.07], [2.88, 5.77, 6.81], [1.17, 10.08, 6.87], [4.6, 7.19, 6.87], [2.87, 8.63, 8.32], [5.75, 5.75, 8.39], [4.41, 10.18, 9.88], [1.34, 7.08, 9.88], [5.75, 8.63, 11.13], [2.88, 11.51, 11.13], [4.2, 7.3, 12.39], [1.55, 9.96, 12.39], [0.0, 5.75, 13.89], [2.88, 8.63, 13.89], [1.55, 7.3, 15.39], [4.2, 9.96, 15.39], [2.88, 5.75, 16.65], [0.0, 8.63, 16.65], [1.33, 10.18, 17.91], [4.43, 7.08, 17.91], [2.88, 8.63, 19.41], [0.0, 5.75, 19.41], [4.43, 10.18, 20.91], [1.33, 7.08, 20.91], [5.67, 8.57, 22.27], [2.81, 11.4, 22.14], [4.06, 7.35, 23.6], [1.68, 9.7, 23.4], [5.72, 5.48, 23.97], [3.54, 8.04, 26.01], [1.22, 6.5, 26.37], [5.37, 9.9, 26.16], [1.94, 9.75, 25.78], [2.88, 11.52, 6.81], [1.17, 15.84, 6.87], [4.6, 12.94, 6.87], [2.87, 14.38, 8.32], [5.75, 11.51, 8.39], [4.41, 15.93, 9.88], [1.34, 12.84, 9.88], [5.75, 14.39, 11.13], [2.88, 17.26, 11.13], [4.2, 13.06, 12.39], [1.55, 15.71, 12.39], [0.0, 11.51, 13.89], [2.88, 14.39, 13.89], [1.55, 13.06, 15.39], [4.2, 15.71, 15.39], [2.88, 11.51, 16.65], [0.0, 14.39, 16.65], [1.33, 15.94, 17.91], [4.43, 12.83, 17.91], [2.88, 14.39, 19.41], [0.0, 11.51, 19.41], [4.43, 15.94, 20.91], [1.33, 12.83, 20.91], [0.26, 14.64, 22.09], [2.9, 0.01, 22.13], [4.02, 12.55, 23.92], [1.95, 15.5, 23.47], [0.82, 12.09, 23.91], [4.31, 14.97, 23.95], [1.26, 13.32, 26.38], [4.12, 15.18, 26.5], [3.6, 11.69, 26.13], [4.15, 4.76, 37.99], [0.35, 4.76, 36.46], [5.18, 6.49, 34.06], [4.24, 4.77, 32.3], [5.18, 6.46, 30.53], [0.34, 4.69, 28.16], [4.15, 8.21, 37.99], [0.35, 8.21, 36.46], [5.18, 9.94, 34.06], [4.24, 8.21, 32.28], [5.17, 9.93, 30.54], [0.21, 8.17, 28.14], [1.27, 6.48, 37.99], [3.23, 6.48, 36.46], [2.3, 8.21, 34.06], [1.36, 6.5, 32.29], [2.3, 8.2, 30.49], [3.22, 6.38, 28.18], [4.15, 11.66, 37.99], [0.35, 11.66, 36.46], [5.18, 13.39, 34.06], [4.25, 11.66, 32.28], [5.21, 13.38, 30.51], [0.32, 11.6, 28.13], [1.27, 9.94, 37.99], [3.23, 9.93, 36.46], [2.3, 11.66, 34.06], [1.37, 9.93, 32.28], [2.28, 11.66, 30.54], [3.25, 9.97, 28.19], [4.15, 15.11, 37.99], [0.35, 15.11, 36.46], [5.18, 16.84, 34.06], [4.26, 15.11, 32.29], [5.21, 16.85, 30.55], [0.39, 15.15, 28.16], [1.27, 13.39, 37.99], [3.23, 13.39, 36.46], [2.3, 15.12, 34.06], [1.38, 13.39, 32.29], [2.34, 15.13, 30.52], [3.23, 13.36, 28.21], [4.15, 1.3, 37.99], [0.35, 1.3, 36.46], [5.18, 3.03, 34.06], [4.26, 1.3, 32.31], [5.15, 3.05, 30.57], [0.42, 1.41, 28.26], [1.27, 16.84, 37.99], [3.23, 16.84, 36.46], [2.3, 1.31, 34.06], [1.38, 16.82, 32.31], [2.3, 1.31, 30.61], [3.3, 17.01, 28.2], [1.27, 3.03, 37.99], [3.23, 3.03, 36.46], [2.3, 4.76, 34.06], [1.36, 3.04, 32.31], [2.26, 4.76, 30.57], [3.12, 3.03, 28.28]], "relaxed_positions_A": [[2.88, 0.01, 6.81], [1.17, 4.33, 6.87], [4.6, 1.44, 6.87], [2.87, 2.88, 8.32], [5.75, 17.26, 8.39], [4.41, 4.42, 9.88], [1.34, 1.33, 9.88], [5.75, 2.88, 11.13], [2.88, 5.75, 11.13], [4.2, 1.55, 12.39], [1.55, 4.2, 12.39], [0.0, 0.0, 13.89], [2.88, 2.88, 13.89], [1.55, 1.55, 15.39], [4.2, 4.2, 15.39], [2.88, 0.0, 16.65], [0.0, 2.88, 16.65], [1.33, 4.43, 17.91], [4.43, 1.33, 17.91], [2.88, 2.88, 19.41], [0.0, 0.0, 19.41], [4.43, 4.43, 20.91], [1.33, 1.33, 20.91], [5.77, 2.98, 22.28], [2.8, 5.69, 22.33], [4.35, 1.49, 23.68], [1.81, 3.75, 23.67], [1.17, 0.81, 23.98], [4.66, 2.16, 26.08], [1.22, 17.02, 26.49], [4.12, 4.62, 26.3], [1.32, 2.96, 26.06], [2.88, 5.77, 6.81], [1.17, 10.08, 6.87], [4.6, 7.19, 6.87], [2.87, 8.63, 8.32], [5.75, 5.75, 8.39], [4.41, 10.18, 9.88], [1.34, 7.08, 9.88], [5.75, 8.63, 11.13], [2.88, 11.51, 11.13], [4.2, 7.3, 12.39], [1.55, 9.96, 12.39], [0.0, 5.75, 13.89], [2.88, 8.63, 13.89], [1.55, 7.3, 15.39], [4.2, 9.96, 15.39], [2.88, 5.75, 16.65], [0.0, 8.63, 16.65], [1.33, 10.18, 17.91], [4.43, 7.08, 17.91], [2.88, 8.63, 19.41], [0.0, 5.75, 19.41], [4.43, 10.18, 20.91], [1.33, 7.08, 20.91], [5.69, 8.61, 22.3], [2.87, 11.46, 22.14], [4.08, 7.36, 23.6], [1.71, 9.75, 23.37], [5.76, 5.51, 24.01], [3.59, 8.04, 26.06], [1.24, 6.52, 26.39], [5.47, 9.85, 26.17], [2.04, 9.76, 25.77], [2.88, 11.52, 6.81], [1.17, 15.84, 6.87], [4.6, 12.94, 6.87], [2.87, 14.38, 8.32], [5.75, 11.51, 8.39], [4.41, 15.93, 9.88], [1.34, 12.84, 9.88], [5.75, 14.39, 11.13], [2.88, 17.26, 11.13], [4.2, 13.06, 12.39], [1.55, 15.71, 12.39], [0.0, 11.51, 13.89], [2.88, 14.39, 13.89], [1.55, 13.06, 15.39], [4.2, 15.71, 15.39], [2.88, 11.51, 16.65], [0.0, 14.39, 16.65], [1.33, 15.94, 17.91], [4.43, 12.83, 17.91], [2.88, 14.39, 19.41], [0.0, 11.51, 19.41], [4.43, 15.94, 20.91], [1.33, 12.83, 20.91], [0.25, 14.62, 22.06], [2.92, 0.03, 22.16], [4.03, 12.59, 23.93], [1.93, 15.49, 23.45], [0.85, 12.15, 23.93], [4.32, 15.04, 23.99], [1.15, 13.32, 26.41], [4.04, 15.17, 26.52], [3.74, 11.66, 26.16], [4.13, 4.75, 38.01], [0.33, 4.75, 36.49], [5.16, 6.48, 34.09], [4.22, 4.76, 32.35], [5.17, 6.45, 30.57], [0.36, 4.68, 28.18], [4.13, 8.2, 38.01], [0.33, 8.2, 36.49], [5.16, 9.93, 34.09], [4.22, 8.19, 32.33], [5.16, 9.92, 30.6], [0.24, 8.17, 28.19], [1.26, 6.47, 38.01], [3.21, 6.47, 36.49], [2.28, 8.2, 34.09], [1.35, 6.49, 32.34], [2.29, 8.19, 30.54], [3.22, 6.36, 28.23], [4.13, 11.65, 38.01], [0.33, 11.65, 36.49], [5.16, 13.38, 34.09], [4.22, 11.66, 32.33], [5.17, 13.37, 30.56], [0.28, 11.6, 28.19], [1.26, 9.93, 38.01], [3.21, 9.92, 36.49], [2.28, 11.65, 34.09], [1.35, 9.91, 32.34], [2.26, 11.65, 30.59], [3.26, 10.01, 28.23], [4.13, 15.1, 38.01], [0.33, 15.1, 36.49], [5.16, 16.83, 34.09], [4.23, 15.11, 32.33], [5.17, 16.86, 30.58], [0.31, 15.14, 28.19], [1.26, 13.38, 38.01], [3.21, 13.38, 36.49], [2.28, 15.11, 34.09], [1.35, 13.39, 32.33], [2.29, 15.12, 30.56], [3.18, 13.31, 28.22], [4.13, 1.29, 38.01], [0.33, 1.29, 36.49], [5.16, 3.02, 34.09], [4.23, 1.3, 32.36], [5.15, 3.05, 30.61], [0.39, 1.44, 28.29], [1.26, 16.83, 38.01], [3.21, 16.83, 36.49], [2.28, 1.3, 34.09], [1.35, 16.82, 32.35], [2.28, 1.31, 30.65], [3.2, 16.97, 28.25], [1.26, 3.02, 38.01], [3.21, 3.02, 36.49], [2.28, 4.75, 34.09], [1.34, 3.03, 32.36], [2.25, 4.75, 30.6], [3.14, 3.0, 28.31]], "largest_force_eV_per_A": 0.046}, "notes_on_the_results": {"known_limit": "An outer plane is only partly filled on Cu₂CdGeSe₄(001) (which keeps Cu of a plane of Cu₂). Such a face's bare levels may be far from a real surface's, and so may the line-up where the crystals hardly bond. The crystals have begun to react or mix, which the values include, where atoms have lost at least half of their shortest bonds to their own crystal and are bonded to the other: 1 Ge of Cu₂CdGeSe₄ (from Se to Hf), 2 Se of Cu₂CdGeSe₄ (from Cu to Hf) and 1 Cu of Cu₂CdGeSe₄ (from Se to Hf). Against measurements of liquid metals on crystals with a gap, this method's works of separation did worse than predicting no change. They are those of ideal, clean faces, and can be many times the measured ones, above all on diamond, SiC and nitrides. Our DFT code often warns that a k-mesh, which is shifted off Γ, lacks the crystal's symmetry. For 107 bulk crystals with that warning, the HSE06 gaps were within 0.1 eV of VASP's. Its effect on the slabs is untested. ", "warnings": ["The Fermi level has reached r²SCAN's own conduction band, whose carriers hold it back, so the barriers are less sure. The edges are read just behind the relaxed atoms.", "A negative barrier's size isn't reliable, since the edges were corrected after the charge had settled, and the k-mesh misses the band's extremum. It means that there is little or no barrier, and that the other is about the gap.", "The interface has rearranged, moving an atom of Cu in Cu₂CdGeSe₄ by 3.7 Å. The work includes that, and another search could end elsewhere."]}, "run_times": ["structure search with the learned potential PET-MAD and D3 (156 atoms): 489 s on 16 vCPUs (AMD EPYC).", "r²SCAN+rVV10 potentials and edges of a bulk crystal in our DFT code (8 atoms): 15 s on 16 vCPUs (AMD EPYC).", "HSE06 band edges of a bulk crystal in our DFT code (8 atoms): 19 s on 16 vCPUs (AMD EPYC).", "r²SCAN+rVV10 relaxation of a slab in our DFT code, 3 runs (60 to 156 atoms): 103 to 4,564 s each on 16 vCPUs (AMD EPYC, Intel Xeon).", "r²SCAN+rVV10 single point of a slab in our DFT code, 3 runs (60 to 156 atoms): 25 to 560 s each on 16 vCPUs (AMD EPYC)."]}